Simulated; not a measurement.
{"series": "Ordered monolayers: R = 11-hydroxyundecyl; bare Co(0001); 4.76 molecules per nm²", "what_changes": "the head", "about": "These values are gathered from the members' own records, and the series may have further members that aren't given here. A pair of members is compared in the methods that have both. The methods disagree on it if two put it in opposite orders, each by more than any stated margin, and it's otherwise too close to tell if one is within that margin. Signs are counted likewise. A percentage is null where the mean size is within the margin. Agreement between methods doesn't show that they're right.", "quantities": [{"quantity": "the energy of the equation, per molecule, in eV", "methods_and_checks": ["Plane-wave PAW DFT in VASP 6.6.1, at 0 K with no vibrations. rev-vdW-DF2 relaxed the structures, and r²SCAN+rVV10, optB88-vdW and BEEF-vdW are single points on those. These calculations missed our marks against measured monolayers, as their changes of work function are off by 69 to 87%, mostly too negative, and their energies are unchecked. A second, harder search of 55 random layers found a packing over 0.1 eV lower for 3 of them, by up to 0.3 eV (16%). It moved their changes of work function, which depend strongly on the packing, by about 0.14 eV (12%) on average, and by up to 1.6 eV."], "members": [{"member": "R–COOH → RCOO* + ½ H₂", "rev-vdW-DF2": -1.98, "r²SCAN+rVV10": -2.05, "optB88-vdW": -2.48, "BEEF-vdW": -1.53}, {"member": "R–PO(OH)₂ → RPO₃H* + ½ H₂", "rev-vdW-DF2": -2.66, "r²SCAN+rVV10": -2.79, "optB88-vdW": -3.13, "BEEF-vdW": -2.03}, {"member": "R–SH → RS* + ½ H₂", "rev-vdW-DF2": -2.63, "r²SCAN+rVV10": -2.64, "optB88-vdW": -2.97, "BEEF-vdW": -1.89}], "agreement": {"margin": 0.1, "all methods": {"on_each_member's_sign": {"agree": 3, "disagree": 0}, "on_each_pair's_order": {"agree": 2, "disagree": 0, "too_close_to_tell": 1}}, "r²SCAN+rVV10 against rev-vdW-DF2": {"on_each_member's_sign": {"agree": 3, "disagree": 0}, "on_each_pair's_order": {"agree": 2, "disagree": 0, "too_close_to_tell": 1}, "mean_difference": -0.07, "mean_absolute_difference_as_percent_of_the_mean_size": 2.9, "mean_absolute_difference_in_changes_between_members_as_percent_of_their_mean_size": 17.6}, "optB88-vdW against rev-vdW-DF2": {"on_each_member's_sign": {"agree": 3, "disagree": 0}, "on_each_pair's_order": {"agree": 2, "disagree": 0, "too_close_to_tell": 1}, "mean_difference": -0.437, "mean_absolute_difference_as_percent_of_the_mean_size": 18.0, "mean_absolute_difference_in_changes_between_members_as_percent_of_their_mean_size": 23.5}, "BEEF-vdW against rev-vdW-DF2": {"on_each_member's_sign": {"agree": 3, "disagree": 0}, "on_each_pair's_order": {"agree": 2, "disagree": 0, "too_close_to_tell": 1}, "mean_difference": 0.607, "mean_absolute_difference_as_percent_of_the_mean_size": 25.0, "mean_absolute_difference_in_changes_between_members_as_percent_of_their_mean_size": 42.6}}}, {"quantity": "the change of work function, in eV", "methods_and_checks": ["Plane-wave PAW DFT in VASP 6.6.1, at 0 K with no vibrations. rev-vdW-DF2 relaxed the structures, and r²SCAN+rVV10, optB88-vdW and BEEF-vdW are single points on those. These calculations missed our marks against measured monolayers, as their changes of work function are off by 69 to 87%, mostly too negative, and their energies are unchecked. A second, harder search of 55 random layers found a packing over 0.1 eV lower for 3 of them, by up to 0.3 eV (16%). It moved their changes of work function, which depend strongly on the packing, by about 0.14 eV (12%) on average, and by up to 1.6 eV."], "members": [{"member": "R–COOH → RCOO* + ½ H₂", "rev-vdW-DF2": -2.22, "r²SCAN+rVV10": -2.25, "optB88-vdW": -2.15, "BEEF-vdW": -1.98}, {"member": "R–PO(OH)₂ → RPO₃H* + ½ H₂", "rev-vdW-DF2": -1.28, "r²SCAN+rVV10": -1.33, "optB88-vdW": -1.22, "BEEF-vdW": -1.08}, {"member": "R–SH → RS* + ½ H₂", "rev-vdW-DF2": -2.58, "r²SCAN+rVV10": -2.66, "optB88-vdW": -2.53, "BEEF-vdW": -2.37}], "agreement": {"margin": 0.3, "all methods": {"on_each_member's_sign": {"agree": 3, "disagree": 0}, "on_each_pair's_order": {"agree": 3, "disagree": 0}}, "r²SCAN+rVV10 against rev-vdW-DF2": {"on_each_member's_sign": {"agree": 3, "disagree": 0}, "on_each_pair's_order": {"agree": 3, "disagree": 0}, "mean_difference": -0.0533, "mean_absolute_difference_as_percent_of_the_mean_size": 2.6, "mean_absolute_difference_in_changes_between_members_as_percent_of_their_mean_size": 3.8}, "optB88-vdW against rev-vdW-DF2": {"on_each_member's_sign": {"agree": 3, "disagree": 0}, "on_each_pair's_order": {"agree": 3, "disagree": 0}, "mean_difference": 0.06, "mean_absolute_difference_as_percent_of_the_mean_size": 3.0, "mean_absolute_difference_in_changes_between_members_as_percent_of_their_mean_size": 1.5}, "BEEF-vdW against rev-vdW-DF2": {"on_each_member's_sign": {"agree": 3, "disagree": 0}, "on_each_pair's_order": {"agree": 3, "disagree": 0}, "mean_difference": 0.217, "mean_absolute_difference_as_percent_of_the_mean_size": 10.7, "mean_absolute_difference_in_changes_between_members_as_percent_of_their_mean_size": 3.1}}}]}